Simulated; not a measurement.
{"material": "I4₁/amd WB(001) on P-3m1 SrZn₂As₂(0001)", "family": "metals on semiconductors and insulators", "design": {"substrate": "SrZn2As2", "film": "WB", "fit": 1}, "method": "One abrupt interface between two stoichiometric slabs in vacuum, at 0 K, with the film strained to the substrate. Indices are on the axes of each space group's standard setting. Each crystal was relaxed beforehand in r²SCAN+rVV10 in VASP. The learned potential PET-MAD ranked its faces and endings, and with D3 chose the arrangement, and but for magnetic metals and some other magnets set the film's thinning and inner displacements and each slab's far face, which DFT holds as they are. r²SCAN+rVV10 in our DFT code (PAW, 480 eV, dipole correction) relaxed up to 6 Å on each side of the interface, and the same atoms of each slab alone, for up to three pairs of endings. The values are those of the pair with the highest work of separation less the cost of its two cuts, which is the potential's less what the bare slabs gain in DFT. Band edges are those of the unstrained bulk crystals in HSE06, plus any spin–orbit shift from r²SCAN in VASP, lined up by the atoms' potentials in each slab's middle, and followed to the interface along any field there.", "check_against_measurements": {"summary": "The barriers were compared with published measurements on 249 pairs, whatever face was measured and with a pair's two barriers related by its measured gap, and were 0.45 eV off for electrons and 0.53 for holes (root mean square), with the largest misses on wide gaps. Their differences between two substrates under one metal beat predicting none, though for electrons only narrowly without the gaps of over 5 eV, but those between two metals on one substrate didn't: they were 0.44 eV off against 0.38, though 70% of those measured at 0.2 eV or more had the right sign. The works were compared with those of 62 pairs, mostly from liquid drops on ceramics or glass and then raised by 28% (the median by which the solid metals' calculated surface energies exceed their liquids' measured surface tensions), and were 0.76 J/m² too high on average, most of all on nitrides, SiC and diamond, and their differences were worse than predicting none (1.04 against 0.54 J/m²). The dipole is unchecked. Where two metals' barriers were calculated to differ by 0.65 eV or more, the measured difference was typically a third of that, so a ranking of metals is the calculation's, and may not hold in real contacts. The 25 electron barriers that were calculated at 0.6 eV or less, with 1.5 eV or more for holes, were 0.5 eV too low on average. About a fifth of the library was added after this comparison: most of its magnets, ordered alloys and semimetals, every crystal of over 24 atoms, and those with Pr, Nd or a noble gas. Eleven electron barriers with those metals, seven of them Cr's, were then 0.77 eV off, or 0.43 without Cr on BN, which was 2.2 eV too low. Three more were stopped unfinished.", "properties": {"electron barrier": {"bar": "missed, with an error in a change of substrate of 0.63 eV, against a bar of 0.40 and 1.31 for predicting no change", "least_change_taken_as_resolved": "0.65 eV"}, "hole barrier": {"bar": "missed, with an error in a change of substrate of 0.80 eV, against a bar of 0.40 and 1.71 for predicting no change", "least_change_taken_as_resolved": "0.8 eV"}}, "failed": {"a barrier's change between two metals on one substrate": "an error of 0.44 eV, against a bar of 0.40 and 0.38 for predicting no change", "work of separation": "an error in a change of 1.04 J/m², against a bar of 0.45 and 0.54 for predicting no change"}}, "known_limit": "Against measurements of liquid metals on crystals with a gap, this method's works of separation did worse than predicting no change. They are those of ideal, clean faces, and can be many times the measured ones, above all on diamond, SiC and nitrides.", "warnings": ["Nothing tests how far the two crystals would react in time, or whether this interface could be grown. Other faces, endings or oxygen contents can give very different values."], "substrate": {"formula": "SrZn2As2", "space_group": "P-3m1", "lattice_lengths_A": [4.202, 4.202, 7.247], "face": "(0001)", "cells_in_the_ending": 1, "outer_planes_before_relaxing": "Zn, As at 0.7 Å, Sr at 2.7 Å", "on_the_relaxed_bare_face": "each element's outermost atom lies at a depth of 0.0 Å for Zn, 0.3 Å for As and 2.5 Å for Sr", "hse06_gap_eV": 1.09, "r2scan_rvv10_gap_without_spin_orbit_coupling_eV": 0.73, "spin_orbit_coupling_included": true, "bare_ionisation_energy_eV": 4.72, "bare_electron_affinity_eV": 3.63}, "film": {"formula": "WB", "space_group": "I4_1/amd", "lattice_lengths_A": [3.123, 3.123, 16.836], "face": "(001)", "cells_in_the_ending": 1, "outer_planes_before_relaxing": "B, W at 0.7 Å, W at 2.5 Å", "on_the_relaxed_bare_face": "each element's outermost atom lies at a depth of 0.0 Å for B and 0.5 Å for W", "note": "The lattice lengths are the unstrained crystal's, and the bare levels the strained film's.", "bare_work_function_eV": 4.69}, "fit": "5 cells of WB(001) on 3 of SrZn₂As₂(0001), with [1-10] along [11-20], in 45.9 Å² and 120 atoms; the film is strained by −1.1% and −4.9% in the plane and +3.0% along its normal", "values": {"electron_barrier_eV": 0.42, "hole_barrier_eV": 0.67, "work_of_separation_J_per_m2": 1.39, "shortest_distance_across_A": 2.19, "interface_dipole_eV": 0.64}, "standard_errors": {}, "definitions": {"electron_barrier_eV": "The substrate's conduction edge less the Fermi level.", "hole_barrier_eV": "The Fermi level less the substrate's valence edge.", "work_of_separation_J_per_m2": "The energy to part the interface into two relaxed slabs, with the film still strained.", "shortest_distance_across_A": "The shortest distance between an atom of the substrate and one of the film.", "interface_dipole_eV": "How far joining raises the film's levels against the substrate's, from where a common vacuum level puts them."}, "search": ["the learned potential PET-MAD, with D3's dispersion, relaxed 32 placings, and has a work of separation of 1.48 J/m² for this one", "SrZn₂As₂ ends, before relaxing and in one cell of its face, in Zn, As at 0.7 Å, Sr at 2.7 Å", "WB ends, before relaxing and in one cell of its face, in B, W at 0.7 Å, W at 2.5 Å"], "other_endings": [], "bonding": "shortest distance across 2.19 Å (B–Zn, the film's atom first); contacts within 1.17 times their covalent radii and 0.7 Å of both atoms' shortest: B–Zn 4.4 per nm² at 2.19–2.40 Å, W–Zn 10.9 per nm² at 2.65–3.07 Å, W–As 6.5 per nm² at 2.91–3.06 Å", "structure": {"cell_A": [[4.202, 0.0, 0.0], [-2.101, 10.918, 0.0], [0.0, 0.0, 53.76]], "symbols": "Zn As Sr As Zn Zn As Sr As Zn Zn As Sr As Zn Zn As Sr As Zn Zn As Sr As Zn Zn As Sr As Zn Zn As Sr As Zn Zn As Sr As Zn Zn As Sr As Zn Zn As Sr As Zn Zn As Sr As Zn Zn As Sr As Zn B W W B B W W B B W W B B W W B B W W B B W W B B W W B B W W B B W W B B W W B B W W B B W W B B W W B B W W B B W W B", "substrate_atoms": 60, "positions_from_the_learned_potential_A": [[2.1, 1.21, 6.78], [-0.0, 2.43, 7.13], [0.0, 0.0, 9.23], [2.1, 1.21, 11.2], [-0.0, 2.43, 11.92], [2.1, 1.21, 13.79], [-0.0, 2.43, 14.51], [0.0, 0.0, 16.48], [2.1, 1.21, 18.45], [-0.0, 2.43, 19.17], [2.1, 1.21, 21.04], [-0.0, 2.43, 21.76], [0.0, 0.0, 23.73], [2.1, 1.21, 25.7], [-0.0, 2.43, 26.42], [2.1, 1.21, 28.29], [0.02, 2.44, 29.02], [2.05, 10.91, 30.86], [2.02, 1.16, 32.82], [-0.02, 2.26, 33.55], [-0.0, 4.85, 6.78], [2.1, 6.06, 7.13], [2.1, 3.64, 9.23], [-0.0, 4.85, 11.2], [2.1, 6.07, 11.92], [-0.0, 4.85, 13.79], [2.1, 6.07, 14.51], [2.1, 3.64, 16.48], [-0.0, 4.85, 18.45], [2.1, 6.07, 19.17], [-0.0, 4.85, 21.04], [2.1, 6.07, 21.76], [2.1, 3.64, 23.73], [-0.0, 4.85, 25.7], [2.1, 6.07, 26.42], [-0.0, 4.85, 28.29], [2.09, 6.06, 29.04], [2.2, 3.64, 30.99], [0.32, 4.84, 33.14], [2.4, 6.18, 33.57], [2.1, 8.49, 6.78], [-0.0, 9.7, 7.13], [0.0, 7.28, 9.23], [2.1, 8.49, 11.2], [-0.0, 9.7, 11.92], [2.1, 8.49, 13.79], [-0.0, 9.7, 14.51], [-0.0, 7.28, 16.48], [2.1, 8.49, 18.45], [-0.0, 9.7, 19.17], [2.1, 8.49, 21.04], [-0.0, 9.7, 21.76], [-0.0, 7.28, 23.73], [2.1, 8.49, 25.7], [-0.0, 9.7, 26.42], [2.1, 8.49, 28.29], [-0.02, 9.69, 28.99], [-0.03, 7.28, 30.98], [1.94, 8.59, 32.97], [-0.17, 9.77, 33.45], [-0.77, 9.37, 46.98], [1.34, 9.37, 46.47], [-0.77, 9.36, 44.6], [1.33, 0.63, 43.92], [-1.82, 10.46, 42.85], [0.28, 10.46, 42.12], [-1.82, 10.45, 40.3], [0.29, 10.46, 39.56], [1.34, 0.63, 38.53], [3.45, 0.61, 37.76], [1.37, 0.66, 35.72], [3.47, 0.65, 35.38], [1.33, 2.81, 46.98], [3.44, 2.82, 46.47], [1.33, 2.81, 44.6], [1.33, 5.0, 43.92], [0.28, 3.91, 42.85], [2.38, 3.9, 42.12], [0.28, 3.9, 40.3], [2.38, 3.9, 39.57], [1.33, 4.99, 38.54], [-0.78, 5.0, 37.82], [1.28, 4.99, 35.82], [-0.81, 4.99, 35.38], [3.44, 0.63, 46.98], [1.34, 0.63, 46.47], [3.44, 0.63, 44.6], [3.43, 2.81, 43.92], [2.38, 1.72, 42.85], [0.28, 1.72, 42.12], [2.38, 1.72, 40.3], [0.28, 1.71, 39.56], [3.43, 2.8, 38.53], [1.32, 2.8, 37.81], [3.42, 2.82, 36.03], [1.32, 2.83, 35.47], [1.33, 7.18, 46.98], [-0.77, 7.18, 46.47], [1.33, 7.18, 44.6], [1.33, 9.36, 43.92], [0.28, 8.27, 42.85], [2.38, 8.27, 42.12], [0.28, 8.28, 40.3], [2.39, 8.28, 39.56], [1.34, 9.36, 38.53], [-0.75, 9.39, 37.78], [1.37, 9.32, 35.77], [-0.74, 9.33, 35.48], [-0.77, 5.0, 46.98], [1.34, 5.0, 46.47], [-0.77, 5.0, 44.6], [-0.77, 7.18, 43.92], [2.38, 6.09, 42.85], [0.28, 6.09, 42.12], [2.38, 6.09, 40.3], [0.28, 6.09, 39.57], [-0.77, 7.2, 38.52], [1.33, 7.18, 37.81], [-0.77, 7.16, 36.02], [1.31, 7.16, 35.47]], "relaxed_positions_A": [[2.1, 1.21, 6.78], [-0.0, 2.43, 7.13], [0.0, 0.0, 9.23], [2.1, 1.21, 11.2], [0.0, 2.43, 11.92], [2.1, 1.21, 13.79], [0.0, 2.43, 14.51], [0.0, 0.0, 16.48], [2.1, 1.21, 18.45], [0.0, 2.43, 19.17], [2.1, 1.21, 21.04], [0.0, 2.43, 21.76], [0.0, 0.0, 23.73], [2.1, 1.21, 25.7], [0.0, 2.43, 26.42], [2.1, 1.21, 28.29], [0.02, 2.44, 29.01], [2.07, 10.91, 30.87], [2.06, 1.16, 32.84], [0.01, 2.28, 33.55], [-0.0, 4.85, 6.78], [2.1, 6.06, 7.13], [2.1, 3.64, 9.23], [0.0, 4.85, 11.2], [2.1, 6.07, 11.92], [0.0, 4.85, 13.79], [2.1, 6.07, 14.51], [2.1, 3.64, 16.48], [0.0, 4.85, 18.45], [2.1, 6.07, 19.17], [0.0, 4.85, 21.04], [2.1, 6.07, 21.76], [2.1, 3.64, 23.73], [0.0, 4.85, 25.7], [2.1, 6.07, 26.42], [0.0, 4.85, 28.29], [2.09, 6.06, 29.02], [2.19, 3.64, 31.0], [0.25, 4.87, 33.09], [2.31, 6.17, 33.56], [2.1, 8.49, 6.78], [-0.0, 9.7, 7.13], [0.0, 7.28, 9.23], [2.1, 8.49, 11.2], [0.0, 9.7, 11.92], [2.1, 8.49, 13.79], [0.0, 9.7, 14.51], [0.0, 7.28, 16.48], [2.1, 8.49, 18.45], [0.0, 9.7, 19.17], [2.1, 8.49, 21.04], [0.0, 9.7, 21.76], [0.0, 7.28, 23.73], [2.1, 8.49, 25.7], [0.0, 9.7, 26.42], [2.1, 8.49, 28.29], [-0.01, 9.69, 28.98], [-0.03, 7.29, 30.98], [1.99, 8.57, 32.95], [-0.13, 9.75, 33.49], [-0.77, 9.36, 47.0], [1.33, 9.36, 46.49], [-0.77, 9.36, 44.62], [1.33, 0.63, 43.94], [-1.82, 10.45, 42.87], [0.28, 10.45, 42.14], [-1.82, 10.45, 40.33], [0.28, 10.45, 39.58], [1.34, 0.63, 38.54], [3.44, 0.62, 37.82], [1.36, 0.64, 35.77], [3.46, 0.64, 35.51], [1.33, 2.81, 47.0], [3.43, 2.81, 46.49], [1.33, 2.81, 44.62], [1.33, 4.99, 43.94], [0.28, 3.9, 42.87], [2.38, 3.9, 42.14], [0.27, 3.9, 40.32], [2.38, 3.9, 39.58], [1.32, 4.99, 38.55], [-0.78, 4.99, 37.83], [1.28, 5.0, 35.81], [-0.81, 4.99, 35.39], [3.43, 0.63, 47.0], [1.33, 0.63, 46.49], [3.43, 0.63, 44.62], [3.43, 2.81, 43.94], [2.38, 1.72, 42.87], [0.28, 1.72, 42.14], [2.38, 1.72, 40.32], [0.28, 1.71, 39.58], [3.43, 2.8, 38.53], [1.32, 2.81, 37.83], [3.41, 2.81, 36.01], [1.31, 2.82, 35.49], [1.33, 7.18, 47.0], [-0.77, 7.18, 46.49], [1.33, 7.18, 44.62], [1.33, 9.36, 43.94], [0.28, 8.27, 42.87], [2.38, 8.27, 42.14], [0.28, 8.27, 40.32], [2.39, 8.28, 39.57], [1.34, 9.36, 38.53], [-0.76, 9.38, 37.81], [1.36, 9.34, 35.82], [-0.75, 9.34, 35.55], [-0.77, 5.0, 47.0], [1.33, 5.0, 46.49], [-0.77, 4.99, 44.62], [-0.77, 7.18, 43.94], [2.38, 6.09, 42.87], [0.28, 6.09, 42.14], [2.38, 6.09, 40.32], [0.27, 6.08, 39.58], [-0.77, 7.19, 38.53], [1.32, 7.17, 37.83], [-0.78, 7.17, 36.01], [1.31, 7.17, 35.51]], "largest_force_eV_per_A": 0.034}, "run_times": ["structure search with the learned potential PET-MAD and D3 (120 atoms): 114 s on 16 vCPUs (AMD EPYC).", "r²SCAN+rVV10 potentials and edges of a bulk crystal in our DFT code (5 atoms): 5 s on 16 vCPUs (AMD EPYC).", "HSE06 band edges of a bulk crystal in our DFT code (5 atoms): 7 s on 16 vCPUs (AMD EPYC).", "r²SCAN+rVV10 relaxation of a slab in our DFT code, 3 runs (60 to 120 atoms): 44 to 336 s each on 16 vCPUs (Intel Xeon).", "r²SCAN+rVV10 single point of a slab in our DFT code, 3 runs (60 to 120 atoms): 72 to 576 s each on 16 vCPUs (Intel Xeon)."]}